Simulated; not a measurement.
{"formula": "YGaTe3", "space_group": "Ama2", "property": "orbital make-up of the electronic states", "method": {"name": "r²SCAN+rVV10, with Löwdin's projections of the states", "program": "our DFT code", "known_error": "In our tests on 61 crystals, our DFT code and VASP agreed within 0.05 eV on a centre and 1 point on a share nine times in ten, but another choice of orbitals often changes a share by 10 to 60% of itself, and typically moves a centre by 0.1 eV, or by 0.3 for an early metal's d and 0.7 for a metal's p."}, "notes": ["Our DFT code projects the states on free atoms' orbitals, made orthogonal by Löwdin's method, and our own script averages over energy, so counts and shares are approximate.", "A shell's centre is the mean energy of the middle 80% of its filled states, over all its element's atoms, and its marks are the means around their 10% and 90% points. Its count includes its share of the bonds, so a formally empty shell has one too.", "Energies are from the valence-band top, and states are counted down to −17 eV. A shell may have gaps between its marks, so its centre is a mean and needn't be a level. Weight in a distant band can pull a mark far out, and the centre too.", "The shares of the highest filled and the lowest empty state are means over any states that are degenerate with them. Those within 0.3 eV can differ, since a flatter band nearby can outweigh that state.", "The rest of the states lies in shells that aren't named, such as most elements' outer s, or in no orbital, as between the atoms. Most metals' empty p shells aren't projected on, so their neighbours' counts and shares take in part of that weight.", "The d shell of Y is wide enough to take in part of the neighbours' states, so its weight in the filled states can be too high.", "These states are calculated without spin–orbit coupling, which would split Te 5p.", "The remaining notes are on the crystal's structure and ground state.", "Without spin–orbit coupling, a narrow gap in r²SCAN+rVV10 of a compound of Sb, Te, Hg or Tl can be too wide as well as too narrow.", "With spin–orbit coupling a gap in r²SCAN+rVV10 is usually too narrow, so it needn't be nearer the real one than the gap without."], "values": {"filled_shells": {"Y 4d": {"electrons_per_atom": 1.8, "centre_eV": null, "lower_mark_eV": null, "upper_mark_eV": -1.1}, "Ga 4s": {"electrons_per_atom": 1.1, "centre_eV": -6.96, "lower_mark_eV": -11.6, "upper_mark_eV": -4.6}, "Ga 4p": {"electrons_per_atom": 1.9, "centre_eV": null, "lower_mark_eV": null, "upper_mark_eV": -1.7}, "Te 5s": {"electrons_per_atom": 1.7, "centre_eV": -10.78, "lower_mark_eV": -11.6, "upper_mark_eV": -7.8}, "Te 5p": {"electrons_per_atom": 4.4, "centre_eV": -2.11, "lower_mark_eV": -4.3, "upper_mark_eV": -0.9}}, "shares_within_0.3_eV_of_the_valence_band_top_percent": {"Te 5p": 93, "Y 4d": 4, "Ga 4p": 1, "the rest": 2}, "shares_within_0.3_eV_of_the_conduction_band_bottom_percent": {"Y 4d": 31, "Ga 4s": 29, "Te 5p": 26, "Te 5s": 4, "Ga 4p": 4, "the rest": 6}, "shares_of_the_highest_filled_state_percent": {"Te 5p": 97, "Y 4d": 1, "the rest": 1}, "shares_of_the_lowest_empty_state_percent": {"Ga 4s": 33, "Y 4d": 28, "Te 5p": 25, "Te 5s": 5, "Ga 4p": 3, "the rest": 6}}, "structure": {"cell": {"a": 4.266, "b": 23.641, "c": 7.068}, "sites": [["Y", "4b", 0.25, 0.168, 0], ["Ga", "4b", 0.25, 0.3784, 0.0747], ["Te", "4b", 0.25, 0.0687, 0.7189], ["Te", "4b", 0.25, 0.2769, 0.2401], ["Te", "4b", 0.25, 0.3959, 0.7139]], "relaxed_in": "r²SCAN+rVV10", "starting_structure": "a guess, made by putting other elements into a known structure and scaling its cell"}, "ground_state": {"method": "r²SCAN+rVV10", "program": "our DFT code", "energy_above_hull_meV_per_atom": 55, "magnetic_order": "none"}, "notes_on_the_results": {"notes": ["Part of Y 4d lies far down, among the s bands, which pull its lower mark down to −9.3 eV, and can pull its centre too, which comes out at −2.76 eV, so neither is given as a value.", "Part of Ga 4p lies far down, among the s bands, which pull its lower mark down to −10.8 eV, and can pull its centre too, which comes out at −4.72 eV, so neither is given as a value."]}, "run_times": {"this_property": ["Our DFT code, r²SCAN+rVV10 single point with density of states (10 atoms, 175 k-points, 832-point k-mesh for the density of states): 78 s on 16 vCPUs (AMD EPYC)."]}}